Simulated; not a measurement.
{"material": "P-4m2 AlInP₂(100) [zincblende (110)] on C2/c Nb₂O₅(100)", "family": "junctions of semiconductors and insulators", "design": {"substrate": "Nb2O5", "film": "AlInP2", "fit": 1}, "method": "One abrupt interface between two stoichiometric slabs in vacuum, at 0 K, with the film strained to the substrate. Indices are on the axes of each space group's standard setting. Each crystal was relaxed beforehand in r²SCAN+rVV10 in VASP. The learned potential PET-MAD ranked its faces and endings, and with D3 chose the arrangement, and but for magnetic metals and some other magnets set the film's thinning and inner displacements and each slab's far face, which DFT holds as they are. r²SCAN+rVV10 in our DFT code (PAW, 480 eV, dipole correction) relaxed up to 6 Å on each side of the interface, and the same atoms of each slab alone, for up to three pairs of endings. The values are those of the pair with the highest work of separation less the cost of its two cuts, which is the potential's less what the bare slabs gain in DFT. Band edges are those of the unstrained bulk crystals in HSE06, plus any spin–orbit shift from r²SCAN in VASP, lined up by the atoms' potentials in each slab's middle, and followed to the interface along any field there.", "check_against_measurements": {"summary": "The valence offsets were compared with published measurements on 103 pairs, whatever face was measured, and the conduction offsets on 40, many of them derived from measured gaps. They were 0.91 and 0.93 eV off (root mean square). Half of the valence offsets were within 0.38 eV, but 19 missed by over 1 eV, and the worst by 3.9 eV. Sorted afterwards, those with a face that is said to be made neutral by a partly filled plane, or with a warning of a field, did no better than predicting no change, and those with a gap of over 6 eV were about 1.2 eV off. The work and the dipole are unchecked. About a fifth of the library was added after this comparison: most of its magnets, ordered alloys and semimetals, every crystal of over 24 atoms, and those with Pr, Nd or a noble gas.", "properties": {"valence offset": {"bar": "missed, with a mean error in a change of 0.92 eV, against a bar of 0.35 and 1.76 for predicting no change", "least_change_taken_as_resolved": "0.95 eV"}, "conduction offset": {"bar": "missed, with a mean error in a change of 0.70 eV, against a bar of 0.35 and 1.42 for predicting no change", "least_change_taken_as_resolved": "0.95 eV"}}}, "known_limit": "Our DFT code often warns that a k-mesh, which is shifted off Γ, lacks the crystal's symmetry. For 107 bulk crystals with that warning, the HSE06 gaps were within 0.1 eV of VASP's. Its effect on the slabs is untested.", "warnings": ["Under this face, AlInP₂'s ordered cell has planes with unlike shares of In and Al, where a random alloy's are alike. So its bare levels and the values belong to this ordering and ending, and needn't be the alloy's.", "AlInP₂ is a small ordered cell, which stands for a crystal whose mixed atoms are usually disordered. Its gap and band edges may differ from a random one's by a few tenths of an eV.", "Nothing tests how far the two crystals would react in time, or whether this interface could be grown. Other faces, endings or oxygen contents can give very different values."], "caution": "Some of these results are doubtful; see the notes after them.", "substrate": {"formula": "Nb2O5", "space_group": "C2/c", "lattice_lengths_A": [12.77, 4.868, 5.545], "face": "(100)", "cells_in_the_ending": 1, "outer_planes_before_relaxing": "O₂, Nb₂ at 0.8 Å, O₂ at 1.2 Å, O₂ at 2.5 Å", "on_the_relaxed_bare_face": "each element's outermost atom lies at a depth of 0.0 Å for O and 0.9 Å for Nb", "hse06_gap_eV": 4.11, "r2scan_rvv10_gap_without_spin_orbit_coupling_eV": 3.09, "spin_orbit_coupling_included": true, "bare_ionisation_energy_eV": 8.77, "bare_electron_affinity_eV": 4.66}, "film": {"formula": "AlInP2", "space_group": "P-4m2", "lattice_lengths_A": [4.0, 4.0, 5.688], "face": "(100)", "cells_in_the_ending": 1, "outer_planes_before_relaxing": "AlP, InP at 2.0 Å", "on_the_relaxed_bare_face": "each element's outermost atom lies at a depth of 0.0 Å for P, 0.7 Å for Al and 2.2 Å for In", "note": "The lattice lengths are the unstrained crystal's, and the bare levels the strained film's.", "hse06_gap_eV": 2.19, "r2scan_rvv10_gap_without_spin_orbit_coupling_eV": 1.84, "spin_orbit_coupling_included": true, "bare_ionisation_energy_eV": 5.85, "bare_electron_affinity_eV": 3.66}, "fit": "5 cells of AlInP₂(100) on 4 of Nb₂O₅(100), with [001] along [001], in 108.0 Å² and 268 atoms; the film is strained by −2.5% and −2.6% in the plane and +1.9% along its normal", "values": {"valence_offset_eV": 2.74, "conduction_offset_eV": 0.82, "work_of_separation_J_per_m2": 0.83, "shortest_distance_across_A": 1.71, "interface_dipole_eV": -0.18, "alignment": "staggered (type II), with the lower conduction edge in Nb₂O₅ and the higher valence edge in AlInP₂"}, "standard_errors": {}, "definitions": {"valence_offset_eV": "The film's valence edge less the substrate's.", "conduction_offset_eV": "The film's conduction edge less the substrate's.", "work_of_separation_J_per_m2": "The energy to part the interface into two relaxed slabs, with the film still strained.", "shortest_distance_across_A": "The shortest distance between an atom of the substrate and one of the film.", "interface_dipole_eV": "How far joining raises the film's levels against the substrate's, from where a common vacuum level puts them."}, "search": ["the learned potential PET-MAD, with D3's dispersion, relaxed 32 placings of 2 pairs of endings, and has a work of separation of 1.04 J/m² for this one", "Nb₂O₅ ends, before relaxing and in one cell of its face, in O₂, Nb₂ at 0.8 Å, O₂ at 1.2 Å, O₂ at 2.5 Å", "AlInP₂ ends, before relaxing and in one cell of its face, in AlP, InP at 2.0 Å", "AlInP₂'s indices are on its ordered cell's axes, and its (100) is the (110) face of its parent zincblende"], "other_endings": ["in the same DFT with AlInP₂ ending in InP, AlP at 2.0 Å, which ranks 0.48 J/m² behind: valence offset +2.48 eV, conduction offset +0.56 eV, dipole −0.63 eV and work of separation 0.35 J/m², with a bare ionisation energy of 5.66 eV for AlInP₂ and P–O nearest across (its joined cell's furthest atom, of O, moved 1.43 Å; less sure, for a field in a slab, next to no gap in the joined cell, states deep in a bare slab's gap, a rearranged joined cell, a rearranged bare slab and the start of a reaction or of mixing)"], "bonding": "shortest distance across 1.71 Å (P–O, the film's atom first); contacts within 1.17 times their covalent radii and 0.7 Å of both atoms' shortest: P–O 0.9 per nm² at 1.71 Å, Al–O 4.6 per nm² at 1.79–1.84 Å, P–Nb 3.7 per nm² at 2.57–2.87 Å", "structure": {"cell_A": [[0.0, 5.545, 0.0], [-19.472, 0.0, 0.0], [0.0, 0.0, 51.2]], "symbols": "O O Nb Nb O O O O O O Nb Nb O O O O Nb Nb O O O O O O Nb Nb O O O O Nb Nb O O O O O O Nb Nb O O O O Nb Nb O O O O O O Nb Nb O O O O Nb Nb O O O O O O Nb Nb O O O O Nb Nb O O O O O O Nb Nb O O O O Nb Nb O O O O O O Nb Nb O O O O Nb Nb O O O O O O Nb Nb O O O O Nb Nb O O O O O O Nb Nb O O O O Nb Nb O O O O O O Nb Nb O O O O Nb Nb O O O O O O Nb Nb O O O O Nb Nb O O O O O O Nb Nb O O In P Al P In P Al P In P Al P In P Al P In P Al P In P Al P In P Al P In P Al P In P Al P In P Al P In P Al P In P Al P In P Al P In P Al P In P Al P In P Al P In P Al P In P Al P In P Al P In P Al P In P Al P In P Al P In P Al P In P Al P In P Al P", "substrate_atoms": 168, "positions_from_the_learned_potential_A": [[-14.46, 5.12, 6.74], [-9.88, 2.35, 6.73], [-13.53, 3.54, 7.53], [-10.82, 0.77, 7.53], [-12.27, 2.12, 7.52], [-12.07, 4.9, 7.52], [-10.25, 0.87, 9.32], [-14.09, 3.64, 9.32], [-11.89, 2.78, 10.66], [-12.45, 0.01, 10.66], [-10.92, 1.32, 11.06], [-13.42, 4.09, 11.06], [-10.09, 4.97, 11.87], [-14.25, 2.2, 11.87], [-11.82, 1.14, 12.96], [-12.52, 3.91, 12.96], [-11.0, 4.81, 13.77], [-13.35, 2.03, 13.77], [-10.01, 3.34, 14.16], [-14.33, 0.57, 14.16], [-12.66, 2.5, 15.5], [-11.68, 5.27, 15.5], [-14.33, 4.43, 16.84], [-10.01, 1.66, 16.84], [-13.35, 2.97, 17.22], [-11.0, 0.19, 17.22], [-12.52, 1.09, 18.03], [-11.82, 3.86, 18.03], [-14.27, 2.8, 19.11], [-10.09, 0.01, 19.12], [-13.4, 0.88, 19.82], [-10.93, 3.66, 19.93], [-12.46, 4.99, 20.33], [-11.94, 2.22, 20.33], [-10.25, 4.12, 21.68], [-14.31, 1.45, 21.49], [-11.93, 0.61, 22.95], [-12.47, 3.25, 22.97], [-11.12, 4.53, 23.33], [-13.54, 1.68, 23.11], [-10.08, 2.67, 24.27], [-14.19, 0.11, 24.05], [-9.59, 5.12, 6.74], [-5.01, 2.35, 6.73], [-8.66, 3.54, 7.53], [-5.95, 0.77, 7.53], [-7.41, 2.12, 7.52], [-7.2, 4.9, 7.52], [-5.38, 0.87, 9.32], [-9.22, 3.64, 9.32], [-7.02, 2.78, 10.66], [-7.58, 0.01, 10.66], [-6.05, 1.32, 11.06], [-8.55, 4.09, 11.06], [-5.22, 4.97, 11.87], [-9.38, 2.2, 11.87], [-6.95, 1.14, 12.96], [-7.65, 3.91, 12.96], [-6.13, 4.81, 13.77], [-8.48, 2.03, 13.77], [-5.14, 3.34, 14.16], [-9.46, 0.57, 14.16], [-7.79, 2.5, 15.5], [-6.82, 5.27, 15.5], [-9.46, 4.43, 16.84], [-5.14, 1.66, 16.84], [-8.48, 2.97, 17.22], [-6.13, 0.19, 17.22], [-7.65, 1.09, 18.03], [-6.95, 3.86, 18.03], [-9.39, 2.79, 19.13], [-5.21, 0.05, 19.2], [-8.54, 0.89, 19.83], [-6.06, 3.69, 19.98], [-7.6, 5.0, 20.36], [-7.05, 2.23, 20.37], [-5.49, 4.1, 21.83], [-9.48, 1.37, 21.51], [-7.22, 0.46, 23.16], [-7.74, 3.09, 23.09], [-6.48, 4.36, 23.44], [-8.93, 1.52, 23.22], [-5.41, 2.34, 24.55], [-9.62, 5.54, 24.08], [-4.73, 5.12, 6.74], [-0.14, 2.35, 6.73], [-3.79, 3.54, 7.53], [-1.09, 0.77, 7.53], [-2.54, 2.12, 7.52], [-2.33, 4.9, 7.52], [-0.51, 0.87, 9.32], [-4.36, 3.64, 9.32], [-2.15, 2.78, 10.66], [-2.72, 0.01, 10.66], [-1.18, 1.32, 11.06], [-3.68, 4.09, 11.06], [-0.35, 4.97, 11.87], [-4.52, 2.2, 11.87], [-2.08, 1.14, 12.96], [-2.79, 3.91, 12.96], [-1.26, 4.81, 13.77], [-3.61, 2.03, 13.77], [-0.28, 3.34, 14.16], [-4.59, 0.57, 14.16], [-2.92, 2.5, 15.5], [-1.95, 5.27, 15.5], [-4.59, 4.43, 16.84], [-0.28, 1.66, 16.84], [-3.61, 2.97, 17.22], [-1.26, 0.19, 17.22], [-2.79, 1.09, 18.03], [-2.08, 3.86, 18.03], [-4.54, 2.81, 19.2], [-0.37, 5.54, 19.17], [-3.65, 0.93, 19.94], [-1.16, 3.68, 20.0], [-2.7, 5.01, 20.38], [-2.19, 2.23, 20.32], [-0.68, 3.91, 21.89], [-4.2, 1.39, 21.92], [-2.44, 5.52, 23.62], [-2.63, 2.55, 24.41], [-0.88, 4.52, 23.7], [-3.92, 1.33, 23.71], [-19.06, 2.72, 24.48], [-4.87, 5.2, 24.6], [-19.33, 5.12, 6.74], [-14.74, 2.35, 6.73], [-18.4, 3.54, 7.53], [-15.69, 0.77, 7.53], [-17.14, 2.12, 7.52], [-16.94, 4.9, 7.52], [-15.12, 0.87, 9.32], [-18.96, 3.64, 9.32], [-16.76, 2.78, 10.66], [-17.32, 0.01, 10.66], [-15.79, 1.32, 11.06], [-18.29, 4.09, 11.06], [-14.96, 4.97, 11.87], [-19.12, 2.2, 11.87], [-16.69, 1.14, 12.96], [-17.39, 3.91, 12.96], [-15.86, 4.81, 13.77], [-18.21, 2.03, 13.77], [-14.88, 3.34, 14.16], [-19.2, 0.57, 14.16], [-17.52, 2.5, 15.5], [-16.55, 5.27, 15.5], [-19.2, 4.43, 16.84], [-14.88, 1.66, 16.84], [-18.21, 2.97, 17.22], [-15.86, 0.19, 17.22], [-17.39, 1.09, 18.03], [-16.69, 3.86, 18.03], [-19.14, 2.82, 19.14], [-14.97, 0.01, 19.12], [-18.26, 0.88, 19.82], [-15.77, 3.67, 19.95], [-17.33, 4.99, 20.37], [-16.77, 2.23, 20.37], [-14.99, 4.19, 21.65], [-19.06, 1.48, 21.5], [-16.62, 0.67, 23.12], [-17.12, 3.41, 22.97], [-15.63, 4.62, 23.4], [-18.1, 1.83, 23.03], [-14.61, 2.8, 24.3], [-19.07, 0.18, 23.77], [-4.41, 0.76, 43.87], [-6.36, 2.12, 44.47], [-6.35, 3.13, 42.32], [-4.41, 4.44, 42.25], [-4.41, 0.36, 40.19], [-6.35, 1.93, 40.24], [-6.35, 3.12, 38.19], [-4.41, 4.42, 38.19], [-4.41, 0.34, 36.15], [-6.35, 1.9, 36.15], [-6.35, 3.12, 34.11], [-4.41, 4.42, 34.11], [-4.41, 0.34, 32.07], [-6.35, 1.9, 32.07], [-6.41, 3.13, 30.09], [-4.43, 4.36, 30.12], [-4.38, 0.36, 28.2], [-6.35, 1.79, 28.17], [-6.06, 2.88, 26.18], [-4.41, 4.54, 26.11], [-8.31, 0.76, 43.87], [-10.25, 2.12, 44.47], [-10.25, 3.13, 42.32], [-8.3, 4.44, 42.25], [-8.3, 0.36, 40.19], [-10.25, 1.93, 40.24], [-10.25, 3.12, 38.19], [-8.3, 4.42, 38.19], [-8.3, 0.34, 36.15], [-10.25, 1.9, 36.15], [-10.25, 3.12, 34.11], [-8.3, 4.42, 34.11], [-8.3, 0.34, 32.07], [-10.25, 1.9, 32.07], [-10.25, 3.07, 29.98], [-8.33, 4.41, 30.03], [-8.21, 0.16, 27.86], [-10.12, 1.8, 27.94], [-10.03, 3.18, 26.01], [-7.88, 4.23, 25.86], [-12.2, 0.76, 43.87], [-14.15, 2.12, 44.47], [-14.14, 3.13, 42.32], [-12.2, 4.44, 42.25], [-12.19, 0.36, 40.19], [-14.14, 1.93, 40.24], [-14.14, 3.12, 38.19], [-12.2, 4.42, 38.19], [-12.2, 0.34, 36.15], [-14.14, 1.9, 36.15], [-14.14, 3.12, 34.11], [-12.2, 4.42, 34.11], [-12.2, 0.34, 32.07], [-14.14, 1.9, 32.07], [-14.12, 3.11, 29.98], [-12.17, 4.43, 29.96], [-12.15, 0.34, 27.82], [-14.13, 1.88, 27.93], [-14.24, 3.3, 26.01], [-12.08, 4.34, 25.85], [-16.1, 0.76, 43.87], [-18.04, 2.12, 44.47], [-18.04, 3.13, 42.32], [-16.09, 4.44, 42.25], [-16.09, 0.36, 40.19], [-18.04, 1.93, 40.24], [-18.04, 3.12, 38.19], [-16.09, 4.42, 38.19], [-16.09, 0.34, 36.15], [-18.04, 1.9, 36.15], [-18.04, 3.12, 34.11], [-16.09, 4.42, 34.11], [-16.09, 0.34, 32.07], [-18.04, 1.9, 32.07], [-18.0, 3.16, 30.05], [-16.06, 4.46, 29.99], [-16.14, 0.39, 27.9], [-18.07, 1.95, 28.04], [-18.35, 3.27, 26.09], [-16.32, 4.43, 25.93], [-0.52, 0.76, 43.87], [-2.46, 2.12, 44.47], [-2.46, 3.13, 42.32], [-0.51, 4.44, 42.25], [-0.51, 0.36, 40.19], [-2.46, 1.93, 40.24], [-2.46, 3.12, 38.19], [-0.51, 4.42, 38.19], [-0.51, 0.34, 36.15], [-2.46, 1.9, 36.15], [-2.46, 3.12, 34.11], [-0.51, 4.42, 34.11], [-0.51, 0.34, 32.07], [-2.46, 1.9, 32.07], [-2.45, 3.17, 30.1], [-0.5, 4.43, 30.08], [-0.58, 0.52, 28.18], [-2.56, 2.0, 28.09], [-2.52, 3.21, 26.09], [-0.73, 4.58, 26.24]], "relaxed_positions_A": [[-14.46, 5.12, 6.74], [-9.88, 2.35, 6.73], [-13.53, 3.54, 7.53], [-10.82, 0.77, 7.53], [-12.27, 2.12, 7.52], [-12.07, 4.9, 7.52], [-10.25, 0.87, 9.32], [-14.09, 3.64, 9.32], [-11.89, 2.78, 10.66], [-12.45, 0.01, 10.66], [-10.92, 1.32, 11.06], [-13.42, 4.09, 11.06], [-10.09, 4.97, 11.87], [-14.25, 2.2, 11.87], [-11.82, 1.14, 12.96], [-12.52, 3.91, 12.96], [-11.0, 4.81, 13.77], [-13.35, 2.03, 13.77], [-10.01, 3.34, 14.16], [-14.33, 0.57, 14.16], [-12.66, 2.5, 15.5], [-11.68, 5.27, 15.5], [-14.33, 4.43, 16.84], [-10.01, 1.66, 16.84], [-13.35, 2.97, 17.22], [-11.0, 0.19, 17.22], [-12.52, 1.09, 18.03], [-11.82, 3.86, 18.03], [-14.27, 2.81, 19.1], [-10.09, 0.01, 19.11], [-13.41, 0.92, 19.85], [-10.91, 3.69, 19.95], [-12.44, 5.02, 20.33], [-11.94, 2.25, 20.33], [-10.24, 4.09, 21.68], [-14.32, 1.45, 21.5], [-11.99, 0.55, 22.98], [-12.41, 3.19, 23.03], [-11.09, 4.55, 23.36], [-13.56, 1.72, 23.15], [-10.03, 2.62, 24.32], [-14.22, 0.15, 24.13], [-9.59, 5.12, 6.74], [-5.01, 2.35, 6.73], [-8.66, 3.54, 7.53], [-5.95, 0.77, 7.53], [-7.41, 2.12, 7.52], [-7.2, 4.9, 7.52], [-5.38, 0.87, 9.32], [-9.22, 3.64, 9.32], [-7.02, 2.78, 10.66], [-7.58, 0.01, 10.66], [-6.05, 1.32, 11.06], [-8.55, 4.09, 11.06], [-5.22, 4.97, 11.87], [-9.38, 2.2, 11.87], [-6.95, 1.14, 12.96], [-7.65, 3.91, 12.96], [-6.13, 4.81, 13.77], [-8.48, 2.03, 13.77], [-5.14, 3.34, 14.16], [-9.46, 0.57, 14.16], [-7.79, 2.5, 15.5], [-6.82, 5.27, 15.5], [-9.46, 4.43, 16.84], [-5.14, 1.66, 16.84], [-8.48, 2.97, 17.22], [-6.13, 0.19, 17.22], [-7.65, 1.09, 18.03], [-6.95, 3.86, 18.03], [-9.39, 2.8, 19.11], [-5.21, 0.05, 19.19], [-8.54, 0.92, 19.86], [-6.04, 3.71, 20.0], [-7.58, 5.02, 20.35], [-7.06, 2.25, 20.36], [-5.47, 4.1, 21.83], [-9.44, 1.33, 21.56], [-7.19, 0.42, 23.26], [-7.74, 3.1, 23.06], [-6.41, 4.27, 23.48], [-8.85, 1.48, 23.27], [-5.48, 2.44, 24.55], [-9.64, 5.51, 24.13], [-4.73, 5.12, 6.74], [-0.14, 2.35, 6.73], [-3.79, 3.54, 7.53], [-1.09, 0.77, 7.53], [-2.54, 2.12, 7.52], [-2.33, 4.9, 7.52], [-0.51, 0.87, 9.32], [-4.36, 3.64, 9.32], [-2.15, 2.78, 10.66], [-2.72, 0.01, 10.66], [-1.18, 1.32, 11.06], [-3.68, 4.09, 11.06], [-0.35, 4.97, 11.87], [-4.52, 2.2, 11.87], [-2.08, 1.14, 12.96], [-2.79, 3.91, 12.96], [-1.26, 4.81, 13.77], [-3.61, 2.03, 13.77], [-0.28, 3.34, 14.16], [-4.59, 0.57, 14.16], [-2.92, 2.5, 15.5], [-1.95, 5.27, 15.5], [-4.59, 4.43, 16.84], [-0.28, 1.66, 16.84], [-3.61, 2.97, 17.22], [-1.26, 0.19, 17.22], [-2.79, 1.09, 18.03], [-2.08, 3.86, 18.03], [-4.54, 2.81, 19.15], [-0.36, 5.54, 19.15], [-3.69, 0.97, 19.99], [-1.17, 3.73, 20.02], [-2.69, 5.03, 20.37], [-2.2, 2.26, 20.32], [-0.63, 3.96, 21.87], [-4.2, 1.34, 21.92], [-2.47, 5.51, 23.6], [-2.67, 2.52, 24.47], [-0.85, 4.58, 23.71], [-3.93, 1.31, 23.75], [-19.09, 2.81, 24.47], [-4.87, 5.26, 24.7], [-19.33, 5.12, 6.74], [-14.74, 2.35, 6.73], [-18.4, 3.54, 7.53], [-15.69, 0.77, 7.53], [-17.14, 2.12, 7.52], [-16.94, 4.9, 7.52], [-15.12, 0.87, 9.32], [-18.96, 3.64, 9.32], [-16.76, 2.78, 10.66], [-17.32, 0.01, 10.66], [-15.79, 1.32, 11.06], [-18.29, 4.09, 11.06], [-14.96, 4.97, 11.87], [-19.12, 2.2, 11.87], [-16.69, 1.14, 12.96], [-17.39, 3.91, 12.96], [-15.86, 4.81, 13.77], [-18.21, 2.03, 13.77], [-14.88, 3.34, 14.16], [-19.2, 0.57, 14.16], [-17.52, 2.5, 15.5], [-16.55, 5.27, 15.5], [-19.2, 4.43, 16.84], [-14.88, 1.66, 16.84], [-18.21, 2.97, 17.22], [-15.86, 0.19, 17.22], [-17.39, 1.09, 18.03], [-16.69, 3.86, 18.03], [-19.13, 2.82, 19.12], [-14.96, 0.02, 19.1], [-18.28, 0.92, 19.84], [-15.76, 3.71, 19.98], [-17.3, 5.04, 20.36], [-16.79, 2.27, 20.39], [-14.99, 4.18, 21.66], [-19.09, 1.49, 21.49], [-16.63, 0.76, 23.13], [-17.15, 3.51, 22.99], [-15.66, 4.7, 23.42], [-18.11, 1.92, 23.01], [-14.64, 2.82, 24.32], [-19.1, 0.3, 23.8], [-4.42, 0.77, 43.94], [-6.36, 2.13, 44.53], [-6.36, 3.14, 42.39], [-4.41, 4.44, 42.31], [-4.41, 0.37, 40.26], [-6.36, 1.94, 40.31], [-6.36, 3.12, 38.25], [-4.41, 4.42, 38.25], [-4.41, 0.35, 36.22], [-6.36, 1.91, 36.21], [-6.36, 3.12, 34.18], [-4.41, 4.42, 34.18], [-4.41, 0.35, 32.14], [-6.36, 1.91, 32.14], [-6.42, 3.12, 30.14], [-4.44, 4.37, 30.17], [-4.38, 0.38, 28.26], [-6.36, 1.8, 28.21], [-6.1, 2.9, 26.21], [-4.44, 4.55, 26.18], [-8.31, 0.77, 43.94], [-10.26, 2.13, 44.53], [-10.25, 3.14, 42.39], [-8.31, 4.44, 42.31], [-8.3, 0.37, 40.26], [-10.25, 1.94, 40.31], [-10.25, 3.12, 38.25], [-8.3, 4.42, 38.25], [-8.3, 0.35, 36.22], [-10.25, 1.91, 36.21], [-10.25, 3.12, 34.18], [-8.3, 4.42, 34.18], [-8.3, 0.35, 32.14], [-10.25, 1.91, 32.14], [-10.26, 3.06, 30.05], [-8.34, 4.41, 30.1], [-8.22, 0.15, 27.93], [-10.13, 1.79, 28.0], [-10.05, 3.13, 26.04], [-7.94, 4.24, 25.91], [-12.2, 0.77, 43.94], [-14.15, 2.13, 44.53], [-14.15, 3.14, 42.39], [-12.2, 4.44, 42.31], [-12.2, 0.37, 40.26], [-14.15, 1.94, 40.31], [-14.15, 3.12, 38.25], [-12.2, 4.42, 38.25], [-12.2, 0.35, 36.22], [-14.15, 1.91, 36.21], [-14.15, 3.12, 34.18], [-12.2, 4.42, 34.18], [-12.2, 0.35, 32.14], [-14.15, 1.91, 32.14], [-14.13, 3.11, 30.05], [-12.18, 4.44, 30.02], [-12.15, 0.32, 27.87], [-14.13, 1.9, 27.96], [-14.28, 3.3, 26.03], [-12.1, 4.32, 25.88], [-16.1, 0.77, 43.94], [-18.05, 2.13, 44.53], [-18.04, 3.14, 42.39], [-16.09, 4.44, 42.31], [-16.09, 0.37, 40.26], [-18.04, 1.94, 40.31], [-18.04, 3.12, 38.25], [-16.09, 4.42, 38.25], [-16.09, 0.35, 36.22], [-18.04, 1.91, 36.21], [-18.04, 3.12, 34.18], [-16.09, 4.42, 34.18], [-16.09, 0.35, 32.14], [-18.04, 1.91, 32.14], [-18.0, 3.16, 30.11], [-16.07, 4.47, 30.04], [-16.14, 0.4, 27.96], [-18.07, 1.98, 28.05], [-18.39, 3.3, 26.1], [-16.35, 4.46, 25.95], [-0.52, 0.77, 43.94], [-2.47, 2.13, 44.53], [-2.46, 3.14, 42.39], [-0.52, 4.44, 42.31], [-0.51, 0.37, 40.26], [-2.46, 1.94, 40.31], [-2.46, 3.12, 38.25], [-0.52, 4.42, 38.25], [-0.52, 0.35, 36.22], [-2.46, 1.91, 36.21], [-2.46, 3.12, 34.18], [-0.52, 4.42, 34.18], [-0.52, 0.35, 32.14], [-2.46, 1.91, 32.14], [-2.46, 3.18, 30.17], [-0.51, 4.44, 30.13], [-0.59, 0.54, 28.25], [-2.57, 2.03, 28.14], [-2.53, 3.22, 26.12], [-0.77, 4.62, 26.27]], "largest_force_eV_per_A": 0.061}, "notes_on_the_results": {"warnings": ["Alone, the slab of Nb₂O₅ has states deep in its gap, as a face that isn't fully reconstructed does. Its bare levels, the dipole and the work may therefore be far from a real surface's, and so may the line-up where the crystals hardly bond.", "The joined cell has next to no gap in r²SCAN, so the offsets depend on how the states there are filled.", "The joined cell has rearranged, moving an atom of O in Nb₂O₅ by 1.7 Å, and another search could end elsewhere.", "The crystals have begun to react or mix, and the values include that. These atoms have lost at least half of their shortest bonds to their own crystal, and are bonded to the other: 1 O of Nb₂O₅ (from Nb to Al).", "Alone, the slab of Nb₂O₅ has rearranged, moving an atom of O by 1.3 Å. Its bare levels are that slab's, and the work is measured against it."]}, "run_times": ["structure search with the learned potential PET-MAD and D3 (268 atoms): 931 s on 16 vCPUs (AMD EPYC).", "r²SCAN+rVV10 potentials and edges of a bulk crystal in our DFT code, 2 runs (4 to 14 atoms): 5 to 8 s each on 16 vCPUs (AMD EPYC, Intel Xeon).", "HSE06 band edges of a bulk crystal in our DFT code, 2 runs (4 to 14 atoms): 7 to 19 s each on 16 vCPUs (AMD EPYC, Intel Xeon).", "r²SCAN+rVV10 relaxation of a slab in our DFT code, 2 runs (268 atoms): 1,517 to 1,599 s each on 60 vCPUs (Intel Xeon).", "r²SCAN+rVV10 single point of a slab in our DFT code, 2 runs (268 atoms): 323 to 405 s each on 60 vCPUs (Intel Xeon).", "r²SCAN+rVV10 relaxation of a slab in our DFT code, 3 runs (100 to 168 atoms): 61 to 283 s each on 16 vCPUs (AMD EPYC, Intel Xeon).", "r²SCAN+rVV10 single point of a slab in our DFT code, 3 runs (100 to 168 atoms): 62 to 155 s each on 16 vCPUs (AMD EPYC)."]}